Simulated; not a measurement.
{"reaction": "Ru(dmbd)(CO)3 + F → Ru(CH3C(CH2)C(CH2)CH2)(CO)3 + HF", "what": "Abstraction in the gas: F takes H from C.", "abbreviations": {"dmbd": "2,3-dimethylbutadiene, C6H10"}, "about": "One reaction of two uncharged molecules in the gas. The first is a precursor for atomic layer or chemical vapour deposition, a fragment of one or the product of its earlier exchanges, and the other a co-reactant, etchant, by-product or radical that it may meet. Such reactions run where doses overlap, and are only analogues of those on a surface. The reaction was listed by rule, so the same pair may react faster in another way, and its molecules may never have been made. Each is taken as a monomer, though some, such as BH3 and many of Al's, dimerise. Formulas show which atoms are joined, and no multiple bonds.", "method": {"program": "PySCF 2.15.1, in Gaussian basis sets with density fitting. Elements beyond Kr have scalar-relativistic core potentials, and lighter ones no relativity.", "search": "The learned potential OrbMol-v2 searched each molecule's shapes, conformers and spins. It sought the path from random guesses with the bonds half made, and by drawing the free molecules together, and followed each saddle down on both sides. Isomers of one complex are taken to interconvert freely.", "structures": "The lowest few forms of each molecule and the lowest path's saddles were relaxed in ωB97X-D3(BJ), in def2-TZVP with def2-SVP on C and H. So were that path's intermediates, and the reactants' complex and the deepest one where the potential binds them by over 34 kJ/mol, in one whole spin. That functional also gave the harmonic vibrations (by finite differences), the dipoles, the Mayer bond orders and the Hirshfeld charges, whose free atoms are spherical, spin-restricted Hartree–Fock ones.", "energies": "Single points on those structures in def2-TZVPD, with no counterpoise correction. ωB97M-V is the main method, and each molecule has the spin that is lowest in it. Open shells are unrestricted, and so is a singlet saddle, pair's complex or molecule with a partly filled d shell, where ωB97X-D3(BJ) finds that lower. Those states were tested for stability only in that functional, from which the others start. The d⁰ molecules of Cr, Ru and Os were tested too, unless a doubt says otherwise, but are taken as open shells only where all four functionals prefer that by 8 kJ/mol or more, since exact exchange favours it. Other singlet molecules are restricted and untested. r²SCAN has no exact exchange, and usually puts barriers too low. Spin–orbit coupling is left out, but for the levels of free O, OH and halogen atoms, which are from separate first-order PBE0 runs in our DFT code.", "thermal_terms": "Ideal gases at 1 bar, of rigid rotors with unscaled harmonic vibrations, each in one conformer. The entropy of modes under about 100 cm⁻¹ is damped by Grimme's formula. All the methods share these terms.", "rates": "Transition-state theory from the free reactants over each saddle, with Eckart's tunnelling. That is in series with their meeting, as hard spheres 5 Å across, and with the products' parting, by detailed balance with such a meeting (or for a single product, with its falling apart at kT/h). They're forward rates, in the limit of high pressure, with any complex in a steady state. An error of 10 kJ/mol changes one eightfold at 300 °C. The shared entropies' error can be tenfold too, and isn't in the spread."}, "known_errors": ["Against measurements on small molecules, ωB97M-V missed three of our five marks. Its reaction enthalpies are off by 7 kJ/mol on average (8%) in 27 cases with no transition metal, which passed, and by 20 (24%) in 14 with one, which missed. Its 16 rates of abstraction are off threefold on average, which passed. Its 12 other rates are off twentyfold, and their changes between like cases by 106%, which missed. The worst are its only two of transition metals: Ti(NMe2)4 with NH3 is ten million times too slow, for no known reason, and Fe(CO)4 with H2, which changes spin, 20,000 times too fast. Its 20 activation energies are off by 7 kJ/mol (42%), which missed. In that order CCSD(T), which lacks that Ti case, is off by 6%, 16%, elevenfold, eightfold and 21%. Four more cases have no calculated rate. Nearly all the rates are of silanes and germanes, and none is of Mo, W, Ru, Rh or Ir, nor of an exchange between centres, a silylation, an addition to an oxo or a transfer of O.", "In 47 random cases with a rate, most of them small, a separate search from other random starts gave one over ten times higher in 1 (2%), by 300,000 times, and over ten times lower in 2.", "DFT refines only the potential's lowest saddle for a stage, unless that fails. "], "molecules": {"Ru(dmbd)(CO)3": {"spin": "singlet", "reacting_bonds": ["C–H 1.10 Å, order 0.96"], "charges_e": ["Ru +0.29", "C -0.11"], "dipole_D": 2.75, "symmetry_number": 1}, "F": {"spin": "doublet", "dipole_D": 0.0, "symmetry_number": 1}, "Ru(CH3C(CH2)C(CH2)CH2)(CO)3": {"spin": "doublet", "charges_e": ["Ru +0.29"], "dipole_D": 2.31, "symmetry_number": 1}, "HF": {"spin": "singlet", "reacting_bonds": ["F–H 0.93 Å, order 0.97"], "charges_e": ["F -0.22"], "dipole_D": 1.9, "symmetry_number": 1}}, "reaction_enthalpy_at_298_K_kJ_mol": {"ωB97M-V": -170.0, "PW6B95-D3(BJ)": -176.1, "PBE0-D3(BJ)": -173.2, "r²SCAN-D4": -187.7, "range": "17.7 kJ/mol, 10% of their mean size", "signs": "agree"}, "of_which_zero_point_kJ_mol": -11.9, "reaction_entropy_at_298_K_J_mol_K": 22.0, "ωB97M-V_reaction_free_energy_at_1_bar_kJ_mol": {"100 °C": -178.3, "200 °C": -180.8, "300 °C": -183.4, "400 °C": -186.0}, "paths": [{"whole_spin": "doublet", "tries": 88, "path": "The lowest found. A lower one may exist.", "stages": [{"no_barrier": "On the potential the free reactants can fall together into the products' complex with no barrier. ωB97X-D3(BJ) single points at 18 places on that approach, from +5 to -157 kJ/mol over those molecules in their lowest spins, show none over 4 kJ/mol, though one between two of them wouldn't show, and that functional and basis tend to bind more than ωB97M-V does."}], "lowest_complexes_found": [{"what": "the reactants' complex", "enthalpy_over_the_free_reactants_at_298_K_kJ_mol": {"ωB97M-V": -190.1, "PW6B95-D3(BJ)": -192.6, "PBE0-D3(BJ)": -179.3, "r²SCAN-D4": -210.6, "range": "31.3 kJ/mol, 16% of their mean size", "signs": "agree"}, "entropy_at_298_K_J_mol_K": -110.7, "parting": ["C–H 1.10 Å, order 0.93"], "forming": ["F–H 2.42 Å, order 0.00"], "other_bonds_between_the_two": ["Ru–F 2.07 Å, order 0.56"], "charge_on_the_first_reactants_atoms_e": 0.39, "spin_on_them": 0.96}]}], "rates": {"no_saddle": "The methods enter only by the reaction's free energy, so their agreement says nothing of the rate's error.", "°C": [100, 200, 300, 400], "log10_rate_constant_cm3_per_molecule_and_s": {"hard spheres": [-9.3, -9.2, -9.2, -9.2]}, "ωB97M-V_log10_chance_per_collision": [0.0, 0.0, 0.0, 0.0], "ωB97M-V_limited_at_300_°C_by": "the reactants' meeting, so this is only a ceiling, and the need to line up can make the real rate far lower"}, "run_times": ["search over shapes, conformers and spins, with the learned potential OrbMol-v2, 3 runs (2 to 23 atoms): 12 to 163 s each on 4 vCPUs (AMD EPYC).", "ωB97X-D3(BJ) relaxations and vibrations, and single points in four functionals, in PySCF, 2 runs (22 to 23 atoms): 2,639 to 2,676 s each on 16 vCPUs (AMD EPYC, Intel Xeon).", "ωB97X-D3(BJ) relaxations and vibrations, and single points in four functionals, in PySCF, 2 runs (1 to 2 atoms): 7 to 10 s each on 4 vCPUs (AMD EPYC, Intel Xeon).", "search for a reaction's path, with the learned potential OrbMol-v2 (24 atoms): 1,118 s on 16 vCPUs (AMD EPYC).", "ωB97X-D3(BJ) single points along a path, in PySCF (24 atoms): 1,982 s on 16 vCPUs (AMD EPYC).", "ωB97X-D3(BJ) relaxation of a complex, its vibrations, and single points in four functionals, in PySCF (24 atoms): 5,590 s on 16 vCPUs (AMD EPYC)."]}